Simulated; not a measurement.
{"material": "I4/mmm CaO₂(001) on Pnma Sr₃GeO(010)", "family": "junctions of semiconductors and insulators", "design": {"substrate": "Sr3GeO", "film": "CaO2", "fit": 1}, "method": "One abrupt interface between two stoichiometric slabs in vacuum, at 0 K, with the film strained to the substrate. Indices are on the axes of each space group's standard setting. Each crystal was relaxed beforehand in r²SCAN+rVV10 in VASP. The learned potential PET-MAD ranked its faces and endings, and with D3 chose the arrangement, and but for magnetic metals and some other magnets set the film's thinning and inner displacements and each slab's far face, which DFT holds as they are. r²SCAN+rVV10 in our DFT code (PAW, 480 eV, dipole correction) relaxed up to 6 Å on each side of the interface, and the same atoms of each slab alone, for up to three pairs of endings. The values are those of the pair with the highest work of separation less the cost of its two cuts, which is the potential's less what the bare slabs gain in DFT. Band edges are those of the unstrained bulk crystals in HSE06, plus any spin–orbit shift from r²SCAN in VASP, lined up by the atoms' potentials in each slab's middle, and followed to the interface along any field there.", "check_against_measurements": {"summary": "The valence offsets were compared with published measurements on 103 pairs, whatever face was measured, and the conduction offsets on 40, many of them derived from measured gaps. They were 0.91 and 0.93 eV off (root mean square). Half of the valence offsets were within 0.38 eV, but 19 missed by over 1 eV, and the worst by 3.9 eV. Sorted afterwards, those with a face that is said to be made neutral by a partly filled plane, or with a warning of a field, did no better than predicting no change, and those with a gap of over 6 eV were about 1.2 eV off. The work and the dipole are unchecked. About a fifth of the library was added after this comparison: most of its magnets, ordered alloys and semimetals, every crystal of over 24 atoms, and those with Pr, Nd or a noble gas.", "properties": {"valence offset": {"bar": "missed, with a mean error in a change of 0.92 eV, against a bar of 0.35 and 1.76 for predicting no change", "least_change_taken_as_resolved": "0.95 eV"}, "conduction offset": {"bar": "missed, with a mean error in a change of 0.70 eV, against a bar of 0.35 and 1.42 for predicting no change", "least_change_taken_as_resolved": "0.95 eV"}}}, "known_limit": "Our DFT code often warns that a k-mesh, which is shifted off Γ, lacks the crystal's symmetry. For 107 bulk crystals with that warning, the HSE06 gaps were within 0.1 eV of VASP's. Its effect on the slabs is untested.", "warnings": ["Nothing tests how far the two crystals would react in time, or whether this interface could be grown. Other faces, endings or oxygen contents can give very different values."], "caution": "Some of these results are doubtful; see the notes after them.", "substrate": {"formula": "Sr3GeO", "space_group": "Pnma", "lattice_lengths_A": [7.117, 10.069, 7.128], "face": "(010)", "cells_in_the_ending": 1, "outer_planes_before_relaxing": "Sr₂O, Sr₂Ge₂ at 2.5 Å (the cut goes through a plane of Sr₄O₂, and leaves it partly filled, with Sr₂O)", "on_the_relaxed_bare_face": "each element's outermost atom lies at a depth of 0.0 Å for Sr, 0.3 Å for O and 2.9 Å for Ge", "hse06_gap_eV": 0.66, "r2scan_rvv10_gap_without_spin_orbit_coupling_eV": 0.51, "spin_orbit_coupling_included": true, "bare_ionisation_energy_eV": 2.38, "bare_electron_affinity_eV": 1.72}, "film": {"formula": "CaO2", "space_group": "I4/mmm", "lattice_lengths_A": [3.273, 3.273, 6.634], "face": "(001)", "cells_in_the_ending": 1, "outer_planes_before_relaxing": "O, Ca at 0.8 Å, O at 1.5 Å", "on_the_relaxed_bare_face": "each element's outermost atom lies at a depth of 0.0 Å for O and 0.8 Å for Ca", "note": "The lattice lengths are the unstrained crystal's, and the bare levels the strained film's.", "hse06_gap_eV": 5.11, "r2scan_rvv10_gap_without_spin_orbit_coupling_eV": 3.51, "spin_orbit_coupling_included": false, "bare_ionisation_energy_eV": 6.37, "bare_electron_affinity_eV": 1.27}, "fit": "5 cells of CaO₂(001) on 1 of Sr₃GeO(010), with [2-10] along [100], in 50.7 Å² and 140 atoms; the film is strained by −2.6% and −2.8% in the plane and +2.8% along its normal", "values": {"valence_offset_eV": -3.05, "conduction_offset_eV": 1.4, "work_of_separation_J_per_m2": 2.04, "shortest_distance_across_A": 2.26, "interface_dipole_eV": 0.94, "alignment": "straddling (type I), with the lower conduction edge in Sr₃GeO and the higher valence edge in Sr₃GeO"}, "standard_errors": {}, "definitions": {"valence_offset_eV": "The film's valence edge less the substrate's.", "conduction_offset_eV": "The film's conduction edge less the substrate's.", "work_of_separation_J_per_m2": "The energy to part the interface into two relaxed slabs, with the film still strained.", "shortest_distance_across_A": "The shortest distance between an atom of the substrate and one of the film.", "interface_dipole_eV": "How far joining raises the film's levels against the substrate's, from where a common vacuum level puts them."}, "search": ["the learned potential PET-MAD, with D3's dispersion, relaxed 32 placings, and has a work of separation of 1.15 J/m² for this one", "Sr₃GeO ends, before relaxing and in one cell of its face, in Sr₂O, Sr₂Ge₂ at 2.5 Å (the cut goes through a plane of Sr₄O₂, and leaves it partly filled, with Sr₂O)", "CaO₂ ends, before relaxing and in one cell of its face, in O, Ca at 0.8 Å, O at 1.5 Å"], "other_endings": [], "bonding": "shortest distance across 2.26 Å (Ca–O, the film's atom first); contacts within 1.17 times their covalent radii and 0.7 Å of both atoms' shortest: Ca–O 2.0 per nm² at 2.26 Å, O–Sr 13.8 per nm² at 2.33–2.81 Å", "structure": {"cell_A": [[7.117, 0.0, 0.0], [0.0, 7.128, 0.0], [0.0, 0.0, 60.48]], "symbols": "O Sr Sr Sr Sr Ge Ge Sr Sr O O Sr Sr Sr Sr Ge Ge Sr Sr O O Sr Sr Sr Sr Ge Ge Sr Sr O O Sr Sr Sr Sr Ge Ge Sr Sr O O Sr Sr Sr Sr Ge Ge Sr Sr O O Ca O O Ca O O Ca O O Ca O O Ca O O Ca O O Ca O O Ca O O Ca O O Ca O O Ca O O Ca O O Ca O O Ca O O Ca O O Ca O O Ca O O Ca O O Ca O O Ca O O Ca O O Ca O O Ca O O Ca O O Ca O O Ca O O Ca O O Ca O O Ca O O Ca O", "substrate_atoms": 50, "positions_from_the_learned_potential_A": [[3.64, 3.91, 7.51], [2.04, 5.38, 7.75], [5.51, 5.0, 7.71], [7.02, 0.61, 9.82], [3.47, 2.79, 9.54], [3.86, 6.9, 9.83], [0.24, 3.67, 9.87], [5.54, 5.11, 11.96], [2.01, 5.51, 11.95], [0.03, 0.05, 12.28], [3.58, 3.51, 12.36], [1.61, 2.0, 12.65], [5.13, 1.58, 12.64], [0.04, 6.72, 14.84], [3.6, 3.97, 14.84], [3.44, 0.03, 14.84], [7.0, 3.54, 14.84], [5.17, 1.61, 17.06], [1.61, 1.95, 17.06], [3.56, 3.56, 17.36], [0.0, 0.0, 17.36], [1.95, 5.52, 17.65], [5.51, 5.17, 17.65], [7.07, 0.41, 19.87], [3.51, 3.16, 19.87], [3.68, 7.1, 19.87], [0.12, 3.59, 19.87], [5.51, 5.17, 22.1], [1.95, 5.52, 22.1], [0.0, 0.0, 22.39], [3.56, 3.56, 22.39], [1.61, 1.95, 22.69], [5.17, 1.61, 22.69], [0.04, 6.72, 24.91], [3.6, 3.97, 24.91], [3.44, 0.03, 24.91], [7.0, 3.54, 24.91], [5.15, 1.6, 27.18], [1.6, 1.97, 27.19], [3.58, 3.55, 27.37], [0.01, 0.02, 27.47], [1.97, 5.52, 27.8], [5.52, 5.15, 27.8], [6.97, 0.51, 30.1], [3.45, 2.98, 30.14], [3.79, 7.06, 29.8], [0.24, 3.57, 29.76], [6.05, 4.36, 32.42], [2.44, 5.71, 32.29], [3.81, 3.83, 32.26], [0.83, 1.61, 52.97], [0.12, 6.61, 52.15], [0.83, 1.62, 51.45], [0.11, 6.62, 49.53], [0.83, 1.63, 48.76], [0.12, 6.61, 48.02], [0.83, 1.62, 46.12], [0.12, 6.61, 45.37], [0.83, 1.62, 44.61], [0.12, 6.61, 42.71], [0.83, 1.62, 41.96], [0.12, 6.61, 41.2], [0.83, 1.62, 39.31], [0.1, 6.65, 38.81], [0.82, 1.62, 37.76], [0.13, 6.46, 34.93], [0.78, 1.54, 34.72], [7.02, 6.61, 33.41], [2.26, 5.89, 52.97], [1.55, 3.75, 52.15], [2.26, 5.89, 51.45], [1.54, 3.77, 49.53], [2.25, 5.9, 48.76], [1.54, 3.76, 48.02], [2.25, 5.9, 46.12], [1.54, 3.76, 45.37], [2.25, 5.9, 44.61], [1.54, 3.76, 42.71], [2.25, 5.9, 41.96], [1.54, 3.76, 41.2], [2.25, 5.9, 39.31], [1.56, 3.73, 38.75], [2.17, 5.93, 37.8], [1.54, 3.61, 35.53], [2.32, 5.77, 35.62], [1.29, 3.92, 34.04], [5.1, 0.19, 52.97], [4.39, 5.18, 52.15], [5.1, 0.19, 51.45], [4.38, 5.19, 49.53], [5.1, 0.2, 48.76], [4.39, 5.19, 48.02], [5.1, 0.2, 46.12], [4.39, 5.19, 45.37], [5.1, 0.2, 44.61], [4.39, 5.19, 42.71], [5.1, 0.2, 41.96], [4.39, 5.19, 41.2], [5.1, 0.2, 39.31], [4.39, 5.19, 38.63], [5.11, 0.18, 37.77], [4.51, 5.47, 36.0], [5.06, 0.17, 34.8], [4.36, 5.06, 34.52], [6.53, 4.47, 52.97], [5.82, 2.33, 52.15], [6.53, 4.47, 51.45], [5.81, 2.34, 49.53], [6.52, 4.48, 48.76], [5.81, 2.34, 48.02], [6.52, 4.48, 46.12], [5.81, 2.34, 45.37], [6.52, 4.48, 44.61], [5.81, 2.34, 42.71], [6.52, 4.48, 41.96], [5.81, 2.34, 41.2], [6.52, 4.48, 39.31], [5.8, 2.31, 38.64], [6.61, 4.49, 37.8], [5.79, 2.18, 35.58], [6.42, 4.34, 35.64], [5.8, 2.37, 34.06], [3.68, 3.04, 52.97], [2.97, 0.9, 52.15], [3.68, 3.04, 51.45], [2.96, 0.92, 49.53], [3.67, 3.05, 48.76], [2.96, 0.91, 48.02], [3.67, 3.05, 46.12], [2.96, 0.91, 45.37], [3.68, 3.05, 44.61], [2.96, 0.91, 42.71], [3.68, 3.05, 41.96], [2.96, 0.91, 41.2], [3.67, 3.05, 39.31], [2.98, 0.94, 38.61], [3.69, 3.09, 37.77], [2.9, 0.89, 35.4], [3.51, 2.92, 34.26], [2.85, 0.58, 33.89]], "relaxed_positions_A": [[3.64, 3.91, 7.51], [2.04, 5.38, 7.75], [5.51, 5.0, 7.71], [7.02, 0.61, 9.82], [3.47, 2.79, 9.54], [3.86, 6.9, 9.83], [0.24, 3.67, 9.87], [5.54, 5.11, 11.96], [2.01, 5.51, 11.95], [0.03, 0.05, 12.28], [3.58, 3.51, 12.36], [1.61, 2.0, 12.65], [5.13, 1.58, 12.64], [0.04, 6.72, 14.84], [3.6, 3.97, 14.84], [3.44, 0.03, 14.84], [7.0, 3.54, 14.84], [5.17, 1.61, 17.06], [1.61, 1.95, 17.06], [3.56, 3.56, 17.36], [0.0, 0.0, 17.36], [1.95, 5.52, 17.65], [5.51, 5.17, 17.65], [7.07, 0.41, 19.87], [3.51, 3.16, 19.87], [3.68, 7.1, 19.87], [0.12, 3.59, 19.87], [5.51, 5.17, 22.1], [1.95, 5.52, 22.1], [0.0, 0.0, 22.39], [3.56, 3.56, 22.39], [1.61, 1.95, 22.69], [5.17, 1.61, 22.69], [0.04, 6.72, 24.91], [3.6, 3.97, 24.91], [3.44, 0.03, 24.91], [7.0, 3.54, 24.91], [5.28, 1.73, 27.26], [1.7, 1.78, 27.26], [3.51, 3.57, 27.38], [-0.06, -0.05, 27.31], [1.73, 5.37, 27.71], [5.32, 5.31, 27.7], [6.77, 0.39, 30.63], [3.36, 3.14, 30.25], [3.52, 7.12, 29.7], [0.01, 3.44, 29.61], [6.15, 4.33, 32.43], [2.4, 5.92, 32.51], [3.83, 3.97, 32.33], [1.08, 1.75, 53.13], [0.37, 6.74, 52.32], [1.08, 1.75, 51.62], [0.36, 6.76, 49.69], [1.08, 1.76, 48.92], [0.37, 6.75, 48.18], [1.08, 1.76, 46.29], [0.37, 6.75, 45.53], [1.08, 1.76, 44.77], [0.37, 6.75, 42.88], [1.08, 1.76, 42.12], [0.37, 6.75, 41.37], [1.08, 1.76, 39.47], [0.32, 6.8, 38.28], [1.1, 1.85, 37.96], [0.48, 6.73, 35.93], [1.1, 1.64, 35.29], [7.01, 6.53, 32.73], [2.51, 6.03, 53.13], [1.8, 3.89, 52.32], [2.51, 6.03, 51.62], [1.79, 3.9, 49.69], [2.5, 6.04, 48.92], [1.79, 3.9, 48.18], [2.5, 6.04, 46.29], [1.79, 3.9, 45.53], [2.5, 6.04, 44.77], [1.79, 3.9, 42.88], [2.5, 6.04, 42.12], [1.79, 3.9, 41.37], [2.5, 6.04, 39.47], [1.8, 3.91, 38.89], [2.5, 6.04, 37.99], [1.94, 3.74, 35.83], [2.64, 5.96, 35.75], [1.65, 4.17, 34.41], [5.35, 0.33, 53.13], [4.64, 5.32, 52.32], [5.35, 0.33, 51.62], [4.63, 5.33, 49.69], [5.35, 0.34, 48.92], [4.64, 5.33, 48.18], [5.35, 0.34, 46.29], [4.64, 5.33, 45.53], [5.35, 0.34, 44.77], [4.64, 5.33, 42.88], [5.35, 0.34, 42.12], [4.64, 5.33, 41.37], [5.35, 0.34, 39.47], [4.65, 5.32, 38.67], [5.25, 0.38, 37.97], [4.86, 5.63, 36.09], [5.64, 0.18, 34.65], [4.67, 5.16, 34.67], [6.78, 4.6, 53.13], [6.07, 2.47, 52.32], [6.78, 4.6, 51.62], [6.06, 2.48, 49.69], [6.77, 4.61, 48.92], [6.06, 2.47, 48.18], [6.77, 4.61, 46.29], [6.06, 2.47, 45.53], [6.77, 4.61, 44.77], [6.06, 2.47, 42.88], [6.77, 4.61, 42.12], [6.06, 2.47, 41.37], [6.77, 4.61, 39.47], [6.03, 2.45, 38.85], [6.8, 4.53, 37.99], [5.99, 2.38, 35.61], [6.82, 4.57, 35.72], [6.2, 2.44, 34.12], [3.93, 3.18, 53.13], [3.22, 1.04, 52.32], [3.93, 3.18, 51.62], [3.21, 1.05, 49.69], [3.92, 3.19, 48.92], [3.21, 1.05, 48.18], [3.93, 3.19, 46.29], [3.22, 1.05, 45.53], [3.93, 3.19, 44.77], [3.21, 1.05, 42.88], [3.93, 3.19, 42.12], [3.21, 1.05, 41.37], [3.93, 3.19, 39.47], [3.2, 1.06, 38.86], [3.91, 3.19, 37.97], [3.38, 1.0, 35.47], [3.81, 3.02, 34.38], [2.95, 0.68, 34.07]], "largest_force_eV_per_A": 0.031}, "notes_on_the_results": {"warnings": ["Alone, the slab of Sr₃GeO has states deep in its gap, as a face that isn't fully reconstructed does. Its bare levels, the dipole and the work may therefore be far from a real surface's, and so may the line-up where the crystals hardly bond.", "In the slab of CaO₂, the elements' potentials have shifted from the bulk's by amounts that differ by 0.43 eV, and their mean places its edges.", "The joined cell has next to no gap in r²SCAN, so the offsets depend on how the states there are filled.", "The joined cell has rearranged, moving an atom of O in CaO₂ by 1.9 Å, and another search could end elsewhere.", "The crystals have begun to react or mix, and the values include that. These atoms have lost at least half of their shortest bonds to their own crystal, and are bonded to the other: 1 Sr of Sr₃GeO (from O to O) and 1 O of CaO₂ (from O to Sr).", "Alone, the slab of Sr₃GeO has rearranged, moving an atom of Sr by 1.7 Å. Its bare levels are that slab's, and the work is measured against it."]}, "run_times": ["structure search with the learned potential PET-MAD and D3 (140 atoms): 355 s on 16 vCPUs (AMD EPYC).", "r²SCAN+rVV10 potentials and edges of a bulk crystal in our DFT code, 2 runs (3 to 20 atoms): 4 to 9 s each on 16 vCPUs (AMD EPYC).", "HSE06 band edges of a bulk crystal in our DFT code (20 atoms): 9 s on 60 vCPUs (AMD EPYC).", "HSE06 band edges of a bulk crystal in our DFT code (3 atoms): 6 s on 16 vCPUs (AMD EPYC).", "r²SCAN+rVV10 relaxation of a slab in our DFT code, 3 runs (90 to 140 atoms): 53 to 1,894 s each on 16 vCPUs (Intel Xeon).", "r²SCAN+rVV10 single point of a slab in our DFT code, 2 runs (90 to 140 atoms): 74 to 394 s each on 16 vCPUs (Intel Xeon).", "r²SCAN+rVV10 relaxation of a slab in our DFT code (50 atoms): 236 s on 16 vCPUs (Intel Xeon).", "r²SCAN+rVV10 single point of a slab in our DFT code (50 atoms): 265 s on 16 vCPUs (Intel Xeon)."]}